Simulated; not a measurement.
{"material": "Pnma SrCaSn(100) on P2/c ZnWO₄(010)", "family": "junctions of semiconductors and insulators", "design": {"substrate": "ZnWO4", "film": "SrCaSn", "fit": 1}, "method": "One abrupt interface between two stoichiometric slabs in vacuum, at 0 K, with the film strained to the substrate. Indices are on the axes of each space group's standard setting. Each crystal was relaxed beforehand in r²SCAN+rVV10 in VASP. The learned potential PET-MAD ranked its faces and endings, and with D3 chose the arrangement, and but for magnetic metals and some other magnets set the film's thinning and inner displacements and each slab's far face, which DFT holds as they are. r²SCAN+rVV10 in our DFT code (PAW, 480 eV, dipole correction) relaxed up to 6 Å on each side of the interface, and the same atoms of each slab alone, for up to three pairs of endings. The values are those of the pair with the highest work of separation less the cost of its two cuts, which is the potential's less what the bare slabs gain in DFT. Band edges are those of the unstrained bulk crystals in HSE06, plus any spin–orbit shift from r²SCAN in VASP, lined up by the atoms' potentials in each slab's middle, and followed to the interface along any field there.", "check_against_measurements": {"summary": "The valence offsets were compared with published measurements on 103 pairs, whatever face was measured, and the conduction offsets on 40, many of them derived from measured gaps. They were 0.91 and 0.93 eV off (root mean square). Half of the valence offsets were within 0.38 eV, but 19 missed by over 1 eV, and the worst by 3.9 eV. Sorted afterwards, those with a face that is said to be made neutral by a partly filled plane, or with a warning of a field, did no better than predicting no change, and those with a gap of over 6 eV were about 1.2 eV off. The work and the dipole are unchecked. About a fifth of the library was added after this comparison: most of its magnets, ordered alloys and semimetals, every crystal of over 24 atoms, and those with Pr, Nd or a noble gas.", "properties": {"valence offset": {"bar": "missed, with a mean error in a change of 0.92 eV, against a bar of 0.35 and 1.76 for predicting no change", "least_change_taken_as_resolved": "0.95 eV"}, "conduction offset": {"bar": "missed, with a mean error in a change of 0.70 eV, against a bar of 0.35 and 1.42 for predicting no change", "least_change_taken_as_resolved": "0.95 eV"}}}, "warnings": ["Nothing tests how far the two crystals would react in time, or whether this interface could be grown. Other faces, endings or oxygen contents can give very different values."], "caution": "Some of these results are doubtful; see the notes after them.", "substrate": {"formula": "ZnWO4", "space_group": "P2/c", "lattice_lengths_A": [4.661, 5.689, 4.908], "face": "(010)", "cells_in_the_ending": 1, "outer_planes_before_relaxing": "O₂, Zn at 0.3 Å, W at 1.1 Å, O₂ at 1.6 Å", "on_the_relaxed_bare_face": "each element's outermost atom lies at a depth of 0.0 Å for O, 0.5 Å for Zn and 1.1 Å for W", "hse06_gap_eV": 4.35, "r2scan_rvv10_gap_without_spin_orbit_coupling_eV": 3.26, "spin_orbit_coupling_included": true, "bare_ionisation_energy_eV": 8.18, "bare_electron_affinity_eV": 3.83}, "film": {"formula": "SrCaSn", "space_group": "Pnma", "lattice_lengths_A": [8.417, 5.141, 9.607], "face": "(100)", "cells_in_the_ending": 1, "outer_planes_before_relaxing": "Sr, Ca at 1.1 Å, Sn₂ at 1.9 Å, Ca at 2.8 Å", "on_the_relaxed_bare_face": "each element's outermost atom lies at a depth of 0.0 Å for Sr, 0.5 Å for Ca and 1.3 Å for Sn", "note": "The lattice lengths are the unstrained crystal's, and the bare levels the strained film's.", "hse06_gap_eV": 0.62, "r2scan_rvv10_gap_without_spin_orbit_coupling_eV": 0.57, "spin_orbit_coupling_included": true, "bare_ionisation_energy_eV": 2.03, "bare_electron_affinity_eV": 1.41}, "fit": "1 cell of SrCaSn(100) on 2 of ZnWO₄(010), with [010] along [001], in 45.8 Å² and 132 atoms; the film is strained by −2.9% and −4.6% in the plane and +2.9% along its normal", "values": {"valence_offset_eV": 4.2, "conduction_offset_eV": 0.47, "work_of_separation_J_per_m2": 1.07, "shortest_distance_across_A": 2.32, "interface_dipole_eV": -1.95, "alignment": "staggered (type II), with the lower conduction edge in ZnWO₄ and the higher valence edge in SrCaSn"}, "standard_errors": {"valence_offset_eV": 0.2, "conduction_offset_eV": 0.2, "interface_dipole_eV": 0.2}, "definitions": {"valence_offset_eV": "The film's valence edge less the substrate's.", "conduction_offset_eV": "The film's conduction edge less the substrate's.", "work_of_separation_J_per_m2": "The energy to part the interface into two relaxed slabs, with the film still strained.", "shortest_distance_across_A": "The shortest distance between an atom of the substrate and one of the film.", "interface_dipole_eV": "How far joining raises the film's levels against the substrate's, from where a common vacuum level puts them.", "standard_errors": "Rough allowances for tied endings, a field in a slab, charge in r²SCAN's bands or a semimetal's gap on the k-mesh. They aren't statistical, and leave out the method's own error."}, "search": ["the learned potential PET-MAD, with D3's dispersion, relaxed 32 placings, and has a work of separation of 1.26 J/m² for this one", "ZnWO₄ ends, before relaxing and in one cell of its face, in O₂, Zn at 0.3 Å, W at 1.1 Å, O₂ at 1.6 Å", "SrCaSn ends, before relaxing and in one cell of its face, in Sr, Ca at 1.1 Å, Sn₂ at 1.9 Å, Ca at 2.8 Å"], "other_endings": [], "bonding": "shortest distance across 2.32 Å (Ca–O, the film's atom first); contacts within 1.17 times their covalent radii and 0.7 Å of both atoms' shortest: Ca–O 4.4 per nm² at 2.32–2.58 Å, Sr–O 4.4 per nm² at 2.41–2.57 Å, Sn–Zn 2.2 per nm² at 2.79 Å", "structure": {"cell_A": [[0.041, 4.908, 0.0], [-9.322, 0.0, 0.0], [0.0, 0.0, 61.44]], "symbols": "O O Zn W O O O O W Zn O O O O Zn W O O O O W Zn O O O O Zn W O O O O W Zn O O O O Zn W O O O O W Zn O O O O Zn W O O O O W Zn O O O O Zn W O O O O W Zn O O O O Zn W O O O O W Zn O O O O Zn W O O O O W Zn O O Sr Ca Sn Sn Ca Sr Sr Ca Sn Sn Ca Sr Sr Ca Sn Sn Ca Sr Sr Ca Sn Sn Ca Sr Sr Ca Sn Sn Ca Sr Sr Ca Sn Sn Ca Sr", "substrate_atoms": 96, "positions_from_the_learned_potential_A": [[-3.43, 4.59, 6.55], [-1.18, 2.78, 6.55], [-4.66, 1.24, 7.08], [-2.31, 3.69, 7.59], [-3.35, 2.19, 8.12], [-1.3, 0.28, 8.12], [-1.3, 2.75, 9.3], [-3.31, 4.62, 9.3], [-2.32, 1.23, 9.77], [0.03, 3.68, 10.51], [-1.13, 0.47, 10.87], [-3.51, 1.98, 10.86], [-3.49, 4.43, 12.24], [-1.11, 2.93, 12.24], [-4.65, 1.23, 12.56], [-2.3, 3.68, 13.35], [-3.33, 2.14, 13.79], [-1.31, 0.32, 13.79], [-1.29, 2.77, 14.99], [-3.31, 4.59, 14.99], [-2.32, 1.23, 15.43], [0.03, 3.68, 16.22], [-1.13, 0.48, 16.54], [-3.51, 1.98, 16.54], [-3.49, 4.43, 17.93], [-1.11, 2.93, 17.93], [-4.65, 1.23, 18.25], [-2.3, 3.68, 19.04], [-3.33, 2.14, 19.48], [-1.31, 0.32, 19.48], [-1.29, 2.77, 20.68], [-3.31, 4.59, 20.68], [-2.32, 1.23, 21.12], [0.03, 3.68, 21.91], [-1.13, 0.48, 22.23], [-3.51, 1.98, 22.23], [-3.48, 4.46, 23.63], [-1.1, 2.97, 23.64], [-4.66, 1.22, 23.87], [-2.25, 3.77, 24.72], [-3.33, 2.24, 25.17], [-1.31, 0.43, 25.13], [-1.24, 2.89, 26.4], [-3.31, 4.71, 26.35], [-2.31, 1.37, 26.72], [-9.29, 3.69, 27.92], [-1.2, 0.53, 27.86], [-3.39, 2.18, 27.95], [-8.09, 4.59, 6.55], [-5.84, 2.78, 6.55], [0.0, 1.24, 7.08], [-6.97, 3.69, 7.59], [-8.01, 2.19, 8.12], [-5.96, 0.28, 8.12], [-5.96, 2.75, 9.3], [-7.97, 4.62, 9.3], [-6.98, 1.23, 9.77], [-4.63, 3.68, 10.51], [-5.79, 0.47, 10.87], [-8.18, 1.98, 10.86], [-8.15, 4.43, 12.24], [-5.77, 2.93, 12.24], [0.01, 1.23, 12.56], [-6.96, 3.68, 13.35], [-7.99, 2.14, 13.79], [-5.97, 0.32, 13.79], [-5.95, 2.77, 14.99], [-7.97, 4.59, 14.99], [-6.98, 1.23, 15.43], [-4.63, 3.68, 16.22], [-5.79, 0.48, 16.54], [-8.17, 1.98, 16.54], [-8.15, 4.43, 17.93], [-5.77, 2.93, 17.93], [0.01, 1.23, 18.25], [-6.96, 3.68, 19.04], [-7.99, 2.14, 19.48], [-5.97, 0.32, 19.48], [-5.95, 2.77, 20.68], [-7.97, 4.59, 20.68], [-6.98, 1.23, 21.12], [-4.63, 3.68, 21.91], [-5.79, 0.48, 22.23], [-8.17, 1.98, 22.23], [-8.15, 4.39, 23.68], [-5.8, 2.89, 23.67], [-9.29, 1.23, 23.83], [-7.01, 3.59, 24.77], [-7.99, 2.03, 25.21], [-5.97, 0.21, 25.24], [-5.94, 2.64, 26.41], [-8.0, 4.48, 26.47], [-6.96, 1.08, 26.82], [-4.62, 3.69, 27.29], [-5.88, 0.27, 28.05], [-8.05, 1.89, 28.01], [-5.02, 3.7, 54.89], [-8.94, 3.72, 54.34], [-7.01, 1.25, 53.6], [-2.32, 3.69, 52.94], [-4.05, 1.25, 52.27], [-0.43, 1.25, 51.33], [-6.44, 3.7, 50.87], [-2.77, 3.7, 49.78], [-4.53, 1.26, 49.05], [-9.17, 3.71, 48.74], [-7.47, 1.24, 47.98], [-1.81, 1.25, 46.93], [-5.12, 3.69, 46.52], [-8.78, 3.7, 45.47], [-7.07, 1.23, 44.71], [-2.39, 3.68, 44.41], [-4.13, 1.24, 43.65], [-0.48, 1.24, 42.59], [-6.44, 3.7, 42.19], [-2.78, 3.7, 41.13], [-4.53, 1.26, 40.38], [-9.17, 3.71, 40.07], [-7.47, 1.24, 39.32], [-1.81, 1.25, 38.26], [-5.12, 3.69, 37.86], [-8.78, 3.7, 36.8], [-7.07, 1.23, 36.04], [-2.39, 3.68, 35.74], [-4.15, 1.24, 35.04], [-0.43, 1.24, 33.75], [-6.6, 3.69, 33.36], [-2.94, 3.7, 32.56], [-4.74, 1.25, 32.02], [-9.28, 3.68, 31.04], [-7.21, 1.13, 30.02], [-2.09, 1.3, 29.95]], "relaxed_positions_A": [[-3.43, 4.59, 6.55], [-1.18, 2.78, 6.55], [-4.66, 1.24, 7.08], [-2.31, 3.69, 7.59], [-3.35, 2.19, 8.12], [-1.3, 0.28, 8.12], [-1.3, 2.75, 9.3], [-3.31, 4.62, 9.3], [-2.32, 1.23, 9.77], [0.03, 3.68, 10.51], [-1.13, 0.47, 10.87], [-3.51, 1.98, 10.86], [-3.49, 4.43, 12.24], [-1.11, 2.93, 12.24], [-4.65, 1.23, 12.56], [-2.3, 3.68, 13.35], [-3.33, 2.14, 13.79], [-1.31, 0.32, 13.79], [-1.29, 2.77, 14.99], [-3.31, 4.59, 14.99], [-2.32, 1.23, 15.43], [0.03, 3.68, 16.22], [-1.13, 0.48, 16.54], [-3.51, 1.98, 16.54], [-3.49, 4.43, 17.93], [-1.11, 2.93, 17.93], [-4.65, 1.23, 18.25], [-2.3, 3.68, 19.04], [-3.33, 2.14, 19.48], [-1.31, 0.32, 19.48], [-1.29, 2.77, 20.68], [-3.31, 4.59, 20.68], [-2.32, 1.23, 21.12], [0.03, 3.68, 21.91], [-1.13, 0.48, 22.23], [-3.51, 1.98, 22.23], [-3.51, 4.44, 23.59], [-1.11, 2.95, 23.59], [-4.68, 1.2, 23.95], [-2.29, 3.72, 24.69], [-3.38, 2.21, 25.13], [-1.34, 0.38, 25.1], [-1.28, 2.82, 26.3], [-3.32, 4.68, 26.31], [-2.29, 1.33, 26.71], [-9.09, 3.83, 28.26], [-1.19, 0.52, 27.86], [-3.39, 2.15, 27.92], [-8.09, 4.59, 6.55], [-5.84, 2.78, 6.55], [0.0, 1.24, 7.08], [-6.97, 3.69, 7.59], [-8.01, 2.19, 8.12], [-5.96, 0.28, 8.12], [-5.96, 2.75, 9.3], [-7.97, 4.62, 9.3], [-6.98, 1.23, 9.77], [-4.63, 3.68, 10.51], [-5.79, 0.47, 10.87], [-8.18, 1.98, 10.86], [-8.15, 4.43, 12.24], [-5.77, 2.93, 12.24], [0.01, 1.23, 12.56], [-6.96, 3.68, 13.35], [-7.99, 2.14, 13.79], [-5.97, 0.32, 13.79], [-5.95, 2.77, 14.99], [-7.97, 4.59, 14.99], [-6.98, 1.23, 15.43], [-4.63, 3.68, 16.22], [-5.79, 0.48, 16.54], [-8.17, 1.98, 16.54], [-8.15, 4.43, 17.93], [-5.77, 2.93, 17.93], [0.01, 1.23, 18.25], [-6.96, 3.68, 19.04], [-7.99, 2.14, 19.48], [-5.97, 0.32, 19.48], [-5.95, 2.77, 20.68], [-7.97, 4.59, 20.68], [-6.98, 1.23, 21.12], [-4.63, 3.68, 21.91], [-5.79, 0.48, 22.23], [-8.17, 1.98, 22.23], [-8.16, 4.4, 23.69], [-5.82, 2.88, 23.66], [-9.29, 1.24, 23.91], [-7.0, 3.6, 24.79], [-7.99, 2.05, 25.24], [-5.98, 0.21, 25.23], [-5.95, 2.66, 26.42], [-8.0, 4.5, 26.51], [-6.97, 1.11, 26.86], [-4.6, 3.68, 27.36], [-5.84, 0.29, 28.03], [-8.03, 1.89, 28.08], [-5.0, 3.77, 54.83], [-8.91, 3.79, 54.28], [-6.98, 1.32, 53.53], [-2.3, 3.75, 52.87], [-4.02, 1.31, 52.21], [-0.4, 1.32, 51.26], [-6.41, 3.77, 50.8], [-2.74, 3.77, 49.71], [-4.51, 1.33, 48.98], [-9.14, 3.78, 48.68], [-7.44, 1.31, 47.92], [-1.78, 1.31, 46.86], [-5.09, 3.76, 46.46], [-8.75, 3.76, 45.4], [-7.04, 1.29, 44.64], [-2.36, 3.75, 44.35], [-4.11, 1.31, 43.59], [-0.45, 1.31, 42.53], [-6.42, 3.77, 42.13], [-2.76, 3.77, 41.07], [-4.51, 1.33, 40.32], [-9.14, 3.78, 40.01], [-7.44, 1.31, 39.25], [-1.78, 1.31, 38.2], [-5.09, 3.76, 37.8], [-8.75, 3.76, 36.74], [-7.04, 1.29, 35.98], [-2.36, 3.75, 35.68], [-4.14, 1.31, 34.98], [-0.44, 1.31, 33.82], [-6.53, 3.75, 33.34], [-2.89, 3.78, 32.5], [-4.63, 1.33, 31.92], [-9.19, 3.77, 31.04], [-7.11, 1.18, 30.09], [-2.0, 1.4, 29.95]], "largest_force_eV_per_A": 0.038}, "notes_on_the_results": {"warnings": ["In r²SCAN's narrower gaps the two crystals' bands overlap, so charge that passes between them may make the offsets too small."]}, "run_times": ["structure search with the learned potential PET-MAD and D3 (132 atoms): 326 s on 16 vCPUs (AMD EPYC).", "r²SCAN+rVV10 potentials and edges of a bulk crystal in our DFT code, 2 runs (12 atoms): 11 s each on 16 vCPUs (AMD EPYC, Intel Xeon).", "HSE06 band edges of a bulk crystal in our DFT code, 2 runs (12 atoms): 9 to 14 s each on 16 vCPUs (AMD EPYC).", "r²SCAN+rVV10 relaxation of a slab in our DFT code, 3 runs (36 to 132 atoms): 96 to 455 s each on 16 vCPUs (Intel Xeon).", "r²SCAN+rVV10 single point of a slab in our DFT code, 3 runs (36 to 132 atoms): 17 to 134 s each on 16 vCPUs (AMD EPYC, Intel Xeon)."]}